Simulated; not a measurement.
{"formula": "HfZr12Bi3", "space_group": "Pmmm", "property": "plasma frequency and Fermi velocity", "method": {"name": "r²SCAN", "program": "The DFT code and BoltzTraP2 26.3.1", "known_error": "In our tests on 28 metals, its plasma frequencies missed the measured ones by 13% in the median and were mostly too high, most of all in the magnets Fe and FeSn, at 1.7 and 2.6 times the measured."}, "notes": ["BoltzTraP2 interpolated the bands from 4649 irreducible k-points. The sums over the Fermi surface are at 300 K, without spin–orbit coupling. The plasma frequency is Drude's, unscreened. All electrons are taken to have one mean free path λ, which isn't calculated. Correlations that make electrons heavier are left out."], "values": {"plasma_frequency_eV": 2.44, "rms_fermi_velocity_1e5_m_per_s": 2.09, "resistivity_times_mean_free_path_1e-16_ohm_m2": 19.0, "lowest_plasma_frequency_eV": 1.83, "highest_plasma_frequency_eV": 2.76, "resistivity_times_mean_free_path_along_best_axis_1e-16_ohm_m2": 15.2, "resistivity_times_mean_free_path_along_worst_axis_1e-16_ohm_m2": 29.1}, "structure": {"cell": {"a": 5.676, "b": 5.709, "c": 11.397}, "sites": [["Hf", "1a", 0, 0, 0], ["Zr", "2k", 0.2428, 0.5, 0], ["Zr", "2l", 0.25, 0.5, 0.5], ["Zr", "2s", 0.5, 0, 0.1261], ["Zr", "2s", 0.5, 0, 0.3784], ["Zr", "4u", 0, 0.2459, 0.2471], ["Bi", "1c", 0, 0, 0.5], ["Bi", "2t", 0.5, 0.5, 0.2517]], "relaxed_in": "r²SCAN", "starting_structure": "a guess, made by putting other elements into another crystal's structure, and relaxing or resizing it with learned potentials"}, "ground_state": {"method": "r²SCAN", "program": "dft", "energy_above_hull_meV_per_atom": 41, "magnetic_order": "none"}, "notes_on_the_results": {"notes": ["The plasma frequency is 2.76 eV along b, 2.63 along a and 1.83 along c, with a root mean square of 2.44. On their own k-mesh, these sums have 1.21 states per eV and atom at the Fermi level.", "The resistivity times λ is 15.2 × 10⁻¹⁶ Ω m² along b, 17.3 along a and 29.1 along c, with a harmonic mean of 19.0."]}, "run_times": {"this_property": ["r²SCAN single point with band energies, 16 runs (16 atoms, 144 k-points): from 11 s (bands at 48 k-points) to 2.8 min (bands at 930 k-points) on 16 vCPUs, summing to 17 min.", "BoltzTraP2, band interpolation and Boltzmann transport, 5 runs (16 atoms): from 4 s (14 bands, 48 irreducible k-points) to 25 s (15 bands, 1,728 irreducible k-points) on 4 vCPUs (AMD EPYC), summing to 48 s.", "BoltzTraP2, band interpolation and Boltzmann transport (16 atoms, 15 bands, 4,649 irreducible k-points): 1.9 min on 32 vCPUs (AMD EPYC).", "Together these used 5.7 vCPU-hours."]}}